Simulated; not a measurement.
{"formula": "Rb2RaO2", "space_group": "P2_1/c", "property": "orbital make-up of the electronic states", "method": {"name": "r²SCAN+rVV10, with Löwdin's projections of the states", "program": "our DFT code", "known_error": "In our tests on 61 crystals, our DFT code and VASP agreed within 0.05 eV on a centre and 1 point on a share nine times in ten, but another choice of orbitals often changes a share by 10 to 60% of itself, and typically moves a centre by 0.1 eV, or by 0.3 for an early metal's d and 0.7 for a metal's p."}, "notes": ["Our DFT code projects the states on free atoms' orbitals, made orthogonal by Löwdin's method, and our own script averages over energy, so counts and shares are approximate.", "A shell's centre is the mean energy of the middle 80% of its filled states, over all its element's atoms, and its marks are the means around their 10% and 90% points. Its count includes its share of the bonds, so a formally empty shell has one too.", "What a shell has below the lowest energy that is counted, as in the 2s bands of N, O and F, is left out, so its count can be short.", "Energies are from the valence-band top, and states are counted down to −12 eV, or −17 for Rb 4p. A shell may have gaps between its marks, so its centre is a mean and needn't be a level. Weight in a distant band can pull a mark far out, and the centre too.", "The shares of the highest filled and the lowest empty state are means over any states that are degenerate with them. Those within 0.3 eV can differ, since a flatter band nearby can outweigh that state.", "The empty d shell of Ra is projected on for the shares, and not for the counts.", "The d shell of Ra is wide enough to take in part of the neighbours' states, so its weight in the filled states can be too high.", "These states are calculated without spin–orbit coupling, which would split Rb 4p.", "The remaining notes are on the crystal's structure and ground state.", "Nearly all the compounds of Ra from which the hull is built are copies of like elements' compounds, so a missing competing phase is likelier than usual.", "The gap in r²SCAN+rVV10 is typically 20 to 30% too narrow, by our tests."], "caution": "Some of these results are doubtful; see the notes after them.", "values": {"filled_shells": {"Rb 4p": {"electrons_per_atom": 6.0, "centre_eV": -11.04, "lower_mark_eV": -11.5, "upper_mark_eV": -10.5}, "O 2p": {"electrons_per_atom": 5.4, "centre_eV": -0.82, "lower_mark_eV": -1.7, "upper_mark_eV": -0.2}}, "shares_within_0.3_eV_of_the_valence_band_top_percent": {"O 2p": 88, "Ra 6d": 3, "the rest": 9}, "shares_within_0.3_eV_of_the_conduction_band_bottom_percent": {"O 2p": 4, "Ra 6d": 3, "the rest": 93}, "shares_of_the_highest_filled_state_percent": {"O 2p": 89, "Ra 6d": 4, "the rest": 8}, "shares_of_the_lowest_empty_state_percent": {"Ra 6d": 2, "O 2p": 1, "the rest": 97}}, "structure": {"cell": {"a": 9.978, "b": 7.321, "c": 7.089, "beta": 92.43}, "sites": [["Rb", "4e", 0.0051, 0.2502, 0.0166], ["Rb", "4e", 0.3295, 0.6688, 0.4602], ["Ra", "4e", 0.3542, 0.1453, 0.38], ["O", "4e", 0.1495, 0.5285, 0.7394], ["O", "4e", 0.4588, 0.0628, 0.7194]], "relaxed_in": "r²SCAN+rVV10", "starting_structure": "a guess, made by putting other elements into another crystal's structure, with its cell estimated from like compounds, by learned potentials and a fit to DFT's volumes"}, "ground_state": {"method": "r²SCAN+rVV10", "program": "our DFT code", "energy_above_hull_meV_per_atom": 42, "magnetic_order": "none"}, "notes_on_the_results": {"notes": ["The highest energy at which Rb 4p holds most of the states is −10.41 eV, with no empty range between that and the next filled states.", "The rest of the states lies in shells that aren't named, such as most elements' outer s, or in no orbital, as between the atoms. At the conduction-band bottom it is so large that the named shells are a poor description. Most metals' empty p shells aren't projected on, so their neighbours' counts and shares take in part of that weight."]}, "run_times": {"this_property": ["Our DFT code, r²SCAN+rVV10 single point with density of states, 2 runs (20 atoms, 48 k-points, 384-point k-mesh for the density of states): 1.8 to 2.1 min each on 16 vCPUs (Intel Xeon).", "Of these, the runs added for the analysis of the shells (methods run: r²SCAN+rVV10) used 29 vCPU-minutes.", "Of these, the runs added for the analysis of the band edges (methods run: r²SCAN+rVV10) used 33 vCPU-minutes.", "A calculation may also rest on runs that weren't added for it."]}}